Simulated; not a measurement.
{"material": "P4/mmm Ba₂Nb₅O₉(001) on P2₁/c As₂Se₃(010)", "family": "metals on semiconductors and insulators", "design": {"substrate": "As2Se3", "film": "Ba2Nb5O9", "fit": 1}, "method": "One abrupt interface between two stoichiometric slabs in vacuum, at 0 K, with the film strained to the substrate. Indices are on the axes of each space group's standard setting. Each crystal was relaxed beforehand in r²SCAN+rVV10 in VASP. The learned potential PET-MAD ranked its faces and endings, and with D3 chose the arrangement, and but for magnetic metals and some other magnets set the film's thinning and inner displacements and each slab's far face, which DFT holds as they are. r²SCAN+rVV10 in our DFT code (PAW, 480 eV, dipole correction) relaxed up to 6 Å on each side of the interface, and the same atoms of each slab alone, for up to three pairs of endings. The values are those of the pair with the highest work of separation less the cost of its two cuts, which is the potential's less what the bare slabs gain in DFT. Band edges are those of the unstrained bulk crystals in HSE06, plus any spin–orbit shift from r²SCAN in VASP, lined up by the atoms' potentials in each slab's middle, and followed to the interface along any field there.", "check_against_measurements": {"summary": "The barriers were compared with published measurements on 249 pairs, whatever face was measured and with a pair's two barriers related by its measured gap, and were 0.45 eV off for electrons and 0.53 for holes (root mean square), with the largest misses on wide gaps. Their differences between two substrates under one metal beat predicting none, though for electrons only narrowly without the gaps of over 5 eV, but those between two metals on one substrate didn't: they were 0.44 eV off against 0.38, though 70% of those measured at 0.2 eV or more had the right sign. The works were compared with those of 62 pairs, mostly from liquid drops on ceramics or glass and then raised by 28% (the median by which the solid metals' calculated surface energies exceed their liquids' measured surface tensions), and were 0.76 J/m² too high on average, most of all on nitrides, SiC and diamond, and their differences were worse than predicting none (1.04 against 0.54 J/m²). The dipole is unchecked. Where two metals' barriers were calculated to differ by 0.65 eV or more, the measured difference was typically a third of that, so a ranking of metals is the calculation's, and may not hold in real contacts. The 25 electron barriers that were calculated at 0.6 eV or less, with 1.5 eV or more for holes, were 0.5 eV too low on average. About a fifth of the library was added after this comparison: most of its magnets, ordered alloys and semimetals, every crystal of over 24 atoms, and those with Pr, Nd or a noble gas. Eleven electron barriers with those metals, seven of them Cr's, were then 0.77 eV off, or 0.43 without Cr on BN, which was 2.2 eV too low. Three more were stopped unfinished.", "properties": {"electron barrier": {"bar": "missed, with an error in a change of substrate of 0.63 eV, against a bar of 0.40 and 1.31 for predicting no change", "least_change_taken_as_resolved": "0.65 eV"}, "hole barrier": {"bar": "missed, with an error in a change of substrate of 0.80 eV, against a bar of 0.40 and 1.71 for predicting no change", "least_change_taken_as_resolved": "0.8 eV"}}, "failed": {"a barrier's change between two metals on one substrate": "an error of 0.44 eV, against a bar of 0.40 and 0.38 for predicting no change", "work of separation": "an error in a change of 1.04 J/m², against a bar of 0.45 and 0.54 for predicting no change"}}, "known_limit": "Against measurements of liquid metals on crystals with a gap, this method's works of separation did worse than predicting no change. They are those of ideal, clean faces, and can be many times the measured ones, above all on diamond, SiC and nitrides.", "warnings": ["Nothing tests how far the two crystals would react in time, or whether this interface could be grown. Other faces, endings or oxygen contents can give very different values."], "substrate": {"formula": "As2Se3", "space_group": "P2_1/c", "lattice_lengths_A": [4.306, 9.982, 12.828], "face": "(010)", "cells_in_the_ending": 1, "outer_planes_before_relaxing": "Se₂, As₂Se at 1.0 Å, As₂Se at 2.2 Å, Se₂ at 3.0 Å", "on_the_relaxed_bare_face": "each element's outermost atom lies at a depth of 0.0 Å for Se and 0.8 Å for As", "hse06_gap_eV": 1.96, "r2scan_rvv10_gap_without_spin_orbit_coupling_eV": 1.47, "spin_orbit_coupling_included": true, "bare_ionisation_energy_eV": 5.66, "bare_electron_affinity_eV": 3.7}, "film": {"formula": "Ba2Nb5O9", "space_group": "P4/mmm", "lattice_lengths_A": [4.168, 4.168, 12.203], "face": "(001)", "cells_in_the_ending": 1, "outer_planes_before_relaxing": "BaO, NbO₂ at 2.1 Å", "on_the_relaxed_bare_face": "each element's outermost atom lies at a depth of 0.0 Å for O, 0.1 Å for Ba and 1.9 Å for Nb", "note": "The lattice lengths are the unstrained crystal's, and the bare levels the strained film's.", "bare_work_function_eV": 2.01}, "fit": "3 cells of Ba₂Nb₅O₉(001) on 1 of As₂Se₃(010), with [100] along [100], in 52.2 Å² and 98 atoms; the film is strained by +3.4% and −3.1% in the plane and +0.1% along its normal", "values": {"electron_barrier_eV": 0.82, "hole_barrier_eV": 1.15, "work_of_separation_J_per_m2": 0.94, "shortest_distance_across_A": 3.07, "interface_dipole_eV": -2.5}, "standard_errors": {}, "definitions": {"electron_barrier_eV": "The substrate's conduction edge less the Fermi level.", "hole_barrier_eV": "The Fermi level less the substrate's valence edge.", "work_of_separation_J_per_m2": "The energy to part the interface into two relaxed slabs, with the film still strained.", "shortest_distance_across_A": "The shortest distance between an atom of the substrate and one of the film.", "interface_dipole_eV": "How far joining raises the film's levels against the substrate's, from where a common vacuum level puts them."}, "search": ["the learned potential PET-MAD, with D3's dispersion, relaxed 32 placings of 2 pairs of endings, and has a work of separation of 1.07 J/m² for this one", "As₂Se₃ ends, before relaxing and in one cell of its face, in Se₂, As₂Se at 1.0 Å, As₂Se at 2.2 Å, Se₂ at 3.0 Å", "Ba₂Nb₅O₉ ends, before relaxing and in one cell of its face, in BaO, NbO₂ at 2.1 Å"], "other_endings": ["in the same DFT with Ba₂Nb₅O₉ ending in NbO₂, Nb₂O at 2.1 Å, which ranks 0.20 J/m² behind: electron barrier 0.56 eV, hole barrier 1.41 eV, dipole −1.17 eV and work of separation 0.73 J/m², with a bare work function of 3.08 eV for Ba₂Nb₅O₉ and Nb–Se nearest across (its joined cell's furthest atom, of Se, moved 1.69 Å; less sure, for a rearranged joined cell)"], "bonding": "shortest distance across 3.07 Å (O–Se, the film's atom first); contacts within 1.17 times their covalent radii and 0.7 Å of both atoms' shortest: Ba–Se 9.6 per nm² at 3.27–3.87 Å, Ba–As 3.8 per nm² at 3.67–3.81 Å", "structure": {"cell_A": [[4.306, 0.0, 0.0], [-0.109, 12.122, 0.0], [0.0, 0.0, 50.4]], "symbols": "Se Se As As Se Se As As Se Se Se Se As As Se Se As As Se Se Se Se As As Se Se As As Se Se Se Se As As Se Se As As Se Se Se Se As As Se Se As As Se Se O O Nb Nb Nb O Nb O O Ba O Nb O O O Ba O O Nb Nb Nb O Nb O O Ba O Nb O O O Ba O O Nb Nb Nb O Nb O O Ba O Nb O O O Ba", "substrate_atoms": 50, "positions_from_the_learned_potential_A": [[2.31, 10.37, 7.35], [2.38, 4.96, 7.5], [3.85, 12.05, 8.2], [3.94, 3.3, 8.34], [0.33, 7.64, 8.4], [2.53, 1.57, 9.34], [1.75, 9.35, 9.43], [1.75, 6.02, 9.55], [0.17, 11.0, 10.25], [0.22, 4.33, 10.43], [4.12, 7.92, 12.33], [4.18, 1.18, 12.62], [2.62, 6.2, 13.18], [2.61, 2.86, 13.4], [1.81, 10.65, 13.44], [4.01, 4.59, 14.4], [0.4, 8.92, 14.45], [0.52, 0.13, 14.67], [1.97, 7.25, 15.23], [2.02, 1.86, 15.52], [2.17, 10.26, 17.32], [2.23, 4.88, 17.61], [3.68, 11.99, 18.17], [3.8, 3.2, 18.39], [0.18, 7.53, 18.43], [2.39, 1.47, 19.39], [1.59, 9.26, 19.44], [1.58, 5.93, 19.66], [0.02, 10.94, 20.22], [0.07, 4.2, 20.51], [4.12, 7.92, 22.31], [4.18, 1.18, 22.6], [2.62, 6.2, 23.16], [2.61, 2.86, 23.38], [1.81, 10.65, 23.42], [4.01, 4.59, 24.39], [0.4, 8.92, 24.43], [0.52, 0.13, 24.65], [1.97, 7.25, 25.21], [2.02, 1.86, 25.5], [2.48, 10.31, 27.41], [2.58, 5.0, 27.5], [3.94, 12.09, 28.15], [4.06, 3.23, 28.2], [0.34, 7.63, 28.51], [2.66, 1.58, 29.4], [1.81, 9.29, 29.48], [1.85, 6.02, 29.55], [0.31, 11.05, 30.25], [0.39, 4.24, 30.31], [2.78, 5.67, 43.01], [0.61, 7.69, 43.05], [0.65, 5.67, 42.91], [2.79, 5.66, 40.99], [0.62, 7.68, 40.96], [2.77, 7.69, 40.87], [0.64, 5.67, 38.91], [2.79, 5.66, 38.81], [0.62, 7.69, 38.8], [2.74, 7.69, 36.89], [0.68, 5.65, 36.79], [0.56, 5.68, 34.8], [2.83, 5.67, 34.79], [0.57, 7.69, 34.9], [0.76, 5.8, 32.9], [2.81, 7.7, 32.7], [2.82, 1.63, 43.01], [0.65, 3.65, 43.05], [0.68, 1.63, 42.91], [2.82, 1.62, 40.99], [0.66, 3.64, 40.96], [2.81, 3.64, 40.87], [0.68, 1.62, 38.91], [2.82, 1.62, 38.81], [0.65, 3.64, 38.8], [2.77, 3.64, 36.89], [0.67, 1.62, 36.78], [0.59, 1.62, 34.79], [2.81, 1.62, 34.79], [0.61, 3.66, 34.79], [0.69, 1.61, 32.88], [2.63, 3.61, 32.76], [2.75, 9.71, 43.01], [0.57, 11.73, 43.05], [0.61, 9.71, 42.91], [2.75, 9.71, 40.99], [0.58, 11.72, 40.96], [2.74, 11.73, 40.87], [0.6, 9.71, 38.91], [2.75, 9.71, 38.81], [0.58, 11.73, 38.8], [2.7, 11.72, 36.89], [0.64, 9.73, 36.79], [0.53, 9.7, 34.79], [2.8, 9.7, 34.78], [0.54, 11.71, 34.79], [0.73, 9.57, 32.89], [2.55, 11.8, 32.72]], "relaxed_positions_A": [[2.31, 10.37, 7.35], [2.38, 4.96, 7.5], [3.85, 12.05, 8.2], [3.94, 3.3, 8.34], [0.33, 7.64, 8.4], [2.53, 1.57, 9.34], [1.75, 9.35, 9.43], [1.75, 6.02, 9.55], [0.17, 11.0, 10.25], [0.22, 4.33, 10.43], [4.12, 7.92, 12.33], [4.18, 1.18, 12.62], [2.62, 6.2, 13.18], [2.61, 2.86, 13.4], [1.81, 10.65, 13.44], [4.01, 4.59, 14.4], [0.4, 8.92, 14.45], [0.52, 0.13, 14.67], [1.97, 7.25, 15.23], [2.02, 1.86, 15.52], [2.17, 10.26, 17.32], [2.23, 4.88, 17.61], [3.68, 11.99, 18.17], [3.8, 3.2, 18.39], [0.18, 7.53, 18.43], [2.39, 1.47, 19.39], [1.59, 9.26, 19.44], [1.58, 5.93, 19.66], [0.02, 10.94, 20.22], [0.07, 4.2, 20.51], [4.12, 7.92, 22.31], [4.18, 1.18, 22.6], [2.62, 6.2, 23.16], [2.61, 2.86, 23.38], [1.81, 10.65, 23.42], [4.01, 4.59, 24.39], [0.4, 8.92, 24.43], [0.52, 0.13, 24.65], [1.97, 7.25, 25.21], [2.02, 1.86, 25.5], [2.28, 10.43, 27.28], [2.36, 4.79, 27.58], [3.84, 11.93, 28.06], [3.9, 3.06, 28.36], [0.25, 7.5, 28.57], [2.53, 1.4, 29.47], [1.69, 9.12, 29.69], [1.71, 5.9, 29.6], [0.15, 10.78, 30.34], [0.2, 4.14, 30.44], [2.68, 5.53, 43.18], [0.5, 7.56, 43.22], [0.54, 5.54, 43.08], [2.68, 5.53, 41.15], [0.51, 7.55, 41.13], [2.67, 7.55, 41.04], [0.53, 5.53, 39.08], [2.68, 5.53, 38.98], [0.51, 7.55, 38.97], [2.63, 7.55, 37.05], [0.56, 5.5, 36.96], [0.43, 5.54, 34.96], [2.72, 5.53, 34.96], [0.44, 7.55, 35.09], [0.66, 5.66, 33.08], [2.66, 7.57, 32.88], [2.71, 1.49, 43.18], [0.54, 3.52, 43.22], [0.57, 1.5, 43.08], [2.71, 1.49, 41.15], [0.55, 3.51, 41.13], [2.7, 3.51, 41.04], [0.57, 1.49, 39.08], [2.72, 1.49, 38.98], [0.54, 3.51, 38.97], [2.67, 3.51, 37.05], [0.56, 1.49, 36.95], [0.45, 1.48, 34.95], [2.7, 1.48, 34.95], [0.48, 3.52, 34.94], [0.6, 1.47, 33.06], [2.5, 3.47, 32.93], [2.64, 9.57, 43.18], [0.47, 11.6, 43.22], [0.5, 9.58, 43.08], [2.64, 9.57, 41.15], [0.48, 11.59, 41.13], [2.63, 11.59, 41.04], [0.49, 9.57, 39.08], [2.64, 9.57, 38.98], [0.47, 11.59, 38.97], [2.59, 11.59, 37.05], [0.53, 9.59, 36.98], [0.39, 9.57, 34.97], [2.69, 9.57, 34.98], [0.41, 11.58, 34.96], [0.63, 9.43, 33.12], [2.42, 11.63, 32.84]], "largest_force_eV_per_A": 0.077}, "run_times": ["structure search with the learned potential PET-MAD and D3 (98 atoms): 148 s on 16 vCPUs (AMD EPYC).", "r²SCAN+rVV10 potentials and edges of a bulk crystal in our DFT code (20 atoms): 7 s on 16 vCPUs (AMD EPYC).", "HSE06 band edges of a bulk crystal in our DFT code (20 atoms): 35 s on 16 vCPUs (AMD EPYC).", "r²SCAN+rVV10 relaxation of a slab in our DFT code, 2 runs (50 to 98 atoms): 79 to 1,205 s each on 16 vCPUs (Intel Xeon).", "r²SCAN+rVV10 single point of a slab in our DFT code, 2 runs (50 to 98 atoms): 212 to 485 s each on 16 vCPUs (Intel Xeon).", "r²SCAN+rVV10 relaxation of a slab in our DFT code, 3 runs (48 to 98 atoms): 286 to 3,180 s each on 16 vCPUs (Intel Xeon).", "r²SCAN+rVV10 single point of a slab in our DFT code, 3 runs (48 to 98 atoms): 149 to 4,053 s each on 16 vCPUs (AMD EPYC, Intel Xeon)."]}